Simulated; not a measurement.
{"formula": "K2Ag2SiS4", "space_group": "Fddd", "property": "effective masses", "method": {"name": "r²SCAN without spin–orbit coupling or phonons, as the bare bands' conductivity masses, averaged over each edge's carriers at 300 K", "program": "The DFT code and BoltzTraP2 26.3.1", "known_error": "In our tests against HSE06 with spin–orbit coupling, r²SCAN's mean masses were 8% off for the electrons of 12 semiconductors and 13% off for the holes of nine, which were mostly too light."}, "notes": ["A carrier's mass is the harmonic mean over directions.", "The distance to the next band is the least at one k-point, among the states within 0.1 eV of the edge.", "The remaining notes are on the crystal's structure and ground state.", "r²SCAN puts Cu's and Ag's filled d levels too high, so such a compound's gap is typically 0.6 to 1.1 eV too narrow, and can close."], "values": {"electron_mass_mₑ": 0.35, "electron_masses_by_direction_mₑ": {"along a": 0.28, "along c": 0.37, "along b": 0.41}, "electron_density_of_states_mass_mₑ": 0.34, "effective_density_of_conduction_states_at_300_K_per_cm3": 4.9e+18, "conduction_bottom_at": "Γ", "distance_to_the_next_conduction_band_eV": 0.55, "hole_mass_mₑ": 1.2, "hole_masses_by_direction_mₑ": {"along c": 0.57, "along b": 2.2, "along a": 3.5}, "hole_density_of_states_mass_mₑ": 1.8, "effective_density_of_valence_states_at_300_K_per_cm3": 6.2e+19, "valence_top_at": "Γ", "distance_to_the_next_valence_band_eV": 0.1}, "structure": {"origin_choice": 2, "cell": {"a": 6.337, "b": 13.265, "c": 21.001}, "sites": [["K", "16g", 0.125, 0.125, 0.3116], ["Ag", "16g", 0.125, 0.125, 0.5528], ["Si", "8a", 0.125, 0.125, 0.125], ["S", "32h", 0.0604, 0.276, 0.4333]], "relaxed_in": "r²SCAN", "starting_structure": "a guess, made by putting other elements into another crystal's structure, and relaxing or resizing it with learned potentials"}, "ground_state": {"method": "r²SCAN", "program": "dft", "energy_above_hull_meV_per_atom": 0, "magnetic_order": "none"}, "run_times": {"this_property": ["r²SCAN single point with band energies, 6 runs (18 atoms, 24 k-points): from 6 s (bands at 37 k-points) to 50 s (bands at 320 k-points) on 16 vCPUs, summing to 2.5 min.", "BoltzTraP2, band interpolation and Boltzmann transport (18 atoms, 4 bands, 477 irreducible k-points): 12 s on 4 vCPUs (Intel Xeon).", "Together these used 41 vCPU-minutes."]}}